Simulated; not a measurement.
{"material": "Pnma SnSe(100) on P4mm BaTiO₃(210)", "family": "junctions of semiconductors and insulators", "design": {"substrate": "BaTiO3", "film": "SnSe", "fit": 1}, "method": "One abrupt interface between two stoichiometric slabs in vacuum, at 0 K, with the film strained to the substrate. Indices are on the axes of each space group's standard setting. Each crystal was relaxed beforehand in r²SCAN+rVV10 in VASP. The learned potential PET-MAD ranked its faces and endings, and with D3 chose the arrangement, and but for magnetic metals and some other magnets set the film's thinning and inner displacements and each slab's far face, which DFT holds as they are. r²SCAN+rVV10 in our DFT code (PAW, 480 eV, dipole correction) relaxed up to 6 Å on each side of the interface, and the same atoms of each slab alone, for up to three pairs of endings. The values are those of the pair with the highest work of separation less the cost of its two cuts, which is the potential's less what the bare slabs gain in DFT. That pair's bare substrate is then looked up in a table, made once beforehand, of the slabs that this library's calculations relaxed for the same cut of that face. The lowest in the same cell and on the same k-mesh is taken, unless one on another mesh, or in a smaller cell that tiles this one, is clearly lower. Any with more paired anions is passed over. The table's slab is run as it stands, in this cell and on this k-mesh, and here it's 0.15 J/m² lower than the search's own. So the work of separation, the substrate's bare levels and the dipole are that slab's. The bare film is the search's own, and may not be its lowest. The field that carries the joined cell's band edges to the interface is still fitted with the search's own slab. Band edges are those of the unstrained bulk crystals in HSE06, plus any spin–orbit shift, lined up by the atoms' potentials in each slab's middle, and followed to the interface along any field there. The spin–orbit shifts of BaTiO₃ and SnSe are from r²SCAN in VASP.", "check_against_measurements": {"summary": "The valence offsets were compared with published measurements on 103 pairs, whatever face was measured, and the conduction offsets on 40, many of them derived from measured gaps. They were 0.91 and 0.93 eV off (root mean square). Half of the valence offsets were within 0.38 eV, but 19 missed by over 1 eV, and the worst by 3.9 eV. Sorted afterwards, those with a face that is said to be made neutral by a partly filled plane, or with a warning of a field, did no better than predicting no change, and those with a gap of over 6 eV were about 1.2 eV off. The work and the dipole are unchecked. About a fifth of the library was added after this comparison: most of its magnets, ordered alloys and semimetals, every crystal of over 24 atoms, and those with Pr, Nd or a noble gas.", "properties": {"valence offset": {"bar": "missed, with a mean error in a change of 0.92 eV, against a bar of 0.35 and 1.76 for predicting no change", "least_change_taken_as_resolved": "0.95 eV"}, "conduction offset": {"bar": "missed, with a mean error in a change of 0.70 eV, against a bar of 0.35 and 1.42 for predicting no change", "least_change_taken_as_resolved": "0.95 eV"}}}, "warnings": ["Nothing tests how far the two crystals would react in time, or whether this interface could be grown. Other faces, endings or oxygen contents can give very different values."], "caution": "Some of these results are doubtful; see the notes after them.", "substrate": {"formula": "BaTiO3", "space_group": "P4mm", "lattice_lengths_A": [3.976, 3.976, 4.038], "face": "(210)", "cells_in_the_ending": 1, "outer_planes_before_relaxing": "BaO, TiO₂ at 0.9 Å, BaO at 1.8 Å, TiO₂ at 2.7 Å", "on_the_relaxed_bare_face": "each element's outermost atom lies at a depth of 0.0 Å for O, 0.6 Å for Ba and 1.6 Å for Ti", "hse06_gap_eV": 3.28, "r2scan_rvv10_gap_without_spin_orbit_coupling_eV": 2.21, "spin_orbit_coupling_included": true, "bare_ionisation_energy_eV": 5.54, "bare_electron_affinity_eV": 2.25}, "film": {"formula": "SnSe", "space_group": "Pnma", "lattice_lengths_A": [11.486, 4.112, 4.608], "face": "(100)", "cells_in_the_ending": 1, "outer_planes_before_relaxing": "Sn, Se at 0.3 Å, Se at 2.7 Å", "on_the_relaxed_bare_face": "each element's outermost atom lies at a depth of 0.0 Å for Sn and 0.3 Å for Se", "note": "The lattice lengths are the unstrained crystal's, and the bare levels the strained film's.", "hse06_gap_eV": 0.98, "r2scan_rvv10_gap_without_spin_orbit_coupling_eV": 0.84, "spin_orbit_coupling_included": true, "bare_ionisation_energy_eV": 4.65, "bare_electron_affinity_eV": 3.67}, "fit": "2 cells of SnSe(100) on 1 of BaTiO₃(210), with [010] along [001], in 35.9 Å² and 87 atoms; the film is strained by −1.8% and −3.5% in the plane and +1.5% along its normal", "values": {"valence_offset_eV": 2.67, "conduction_offset_eV": 0.36, "work_of_separation_J_per_m2": 0.69, "shortest_distance_across_A": 2.14, "interface_dipole_eV": 1.78, "alignment": "staggered (type II), with the lower conduction edge in BaTiO₃ and the higher valence edge in SnSe"}, "standard_errors": {}, "definitions": {"valence_offset_eV": "The film's valence edge less the substrate's.", "conduction_offset_eV": "The film's conduction edge less the substrate's.", "work_of_separation_J_per_m2": "The energy to part the interface into two relaxed slabs, with the film still strained.", "shortest_distance_across_A": "The shortest distance between an atom of the substrate and one of the film.", "interface_dipole_eV": "How far joining raises the film's levels against the substrate's, from where a common vacuum level puts them."}, "search": ["the learned potential PET-MAD, with D3's dispersion, relaxed 32 placings of 2 pairs of endings, and has a work of separation of 0.92 J/m² for this one, against its own bare slabs", "BaTiO₃ ends, before relaxing and in one cell of its face, in BaO, TiO₂ at 0.9 Å, BaO at 1.8 Å, TiO₂ at 2.7 Å", "SnSe ends, before relaxing and in one cell of its face, in Sn, Se at 0.3 Å, Se at 2.7 Å"], "other_endings": ["with BaTiO₃ ending in TiO₂, BaO at 0.9 Å, TiO₂ at 1.8 Å, BaO at 2.7 Å, the search's own cells rank 0.12 J/m² behind in the same DFT, and that pair was taken no further"], "bonding": "shortest distance across 2.14 Å (Sn–O, the film's atom first); contacts within 1.17 times their covalent radii and 0.7 Å of both atoms' shortest: Sn–O 2.8 per nm² at 2.14 Å, Sn–Ba 5.6 per nm² at 3.51–3.52 Å, Se–Ba 5.6 per nm² at 3.52–3.62 Å", "structure": {"cell_A": [[4.038, 0.0, 0.0], [0.0, 8.891, 0.0], [0.0, 0.0, 56.0]], "symbols": "Ti O O Ba O Ti O O Ba O Ti O O Ba O Ti O O Ba O Ti O O Ba O Ti O O Ba O Ti O O Ba O Ti O O Ba O Ti O O Ba O Ti O O Ba O Ti O O Ba O Sn Se Se Sn Sn Se Se Sn Sn Se Se Sn Sn Se Se Sn Sn Se Se Sn Sn Se Se Sn Sn Se Se Sn Sn Se Se Sn", "substrate_atoms": 55, "positions_from_the_learned_potential_A": [[2.06, 2.87, 7.37], [3.88, 2.6, 6.94], [2.0, 7.29, 7.38], [4.03, 8.81, 8.02], [1.98, 4.44, 8.12], [2.08, 6.33, 8.83], [3.95, 6.26, 9.05], [1.95, 1.78, 8.77], [0.0, 3.65, 9.96], [1.95, 8.06, 9.93], [2.09, 0.82, 10.86], [3.93, 0.91, 10.72], [1.97, 5.27, 10.87], [0.01, 7.05, 11.64], [1.96, 2.62, 11.65], [2.09, 4.45, 12.57], [3.95, 4.45, 12.57], [1.97, 0.0, 12.57], [0.01, 1.78, 13.46], [1.97, 6.22, 13.46], [2.09, 8.0, 14.35], [3.95, 8.0, 14.35], [1.97, 3.56, 14.35], [0.01, 5.33, 15.24], [1.97, 0.89, 15.24], [2.09, 2.67, 16.13], [3.95, 2.67, 16.13], [1.97, 7.11, 16.13], [0.01, 0.0, 17.02], [1.97, 4.45, 17.02], [2.09, 6.22, 17.91], [3.95, 6.22, 17.91], [1.97, 1.78, 17.91], [0.01, 3.56, 18.8], [1.97, 8.0, 18.8], [2.09, 0.89, 19.69], [3.95, 0.89, 19.69], [1.97, 5.33, 19.69], [0.01, 7.14, 20.59], [1.97, 2.7, 20.6], [2.11, 4.48, 21.41], [3.93, 4.46, 21.5], [1.97, 0.04, 21.45], [0.01, 1.72, 22.3], [1.95, 6.21, 22.37], [2.05, 7.88, 23.3], [3.95, 7.98, 23.26], [1.96, 3.58, 23.27], [0.01, 5.32, 24.42], [1.93, 0.84, 24.28], [2.09, 2.67, 24.82], [3.93, 2.51, 24.98], [1.97, 7.15, 24.97], [4.01, 8.81, 25.83], [1.91, 4.05, 26.05], [4.01, 5.05, 49.06], [1.99, 6.94, 48.76], [4.01, 4.72, 46.34], [1.99, 7.31, 46.04], [4.01, 6.38, 43.25], [1.99, 0.11, 42.89], [4.01, 6.77, 40.51], [1.99, 8.6, 40.14], [4.02, 5.15, 37.42], [2.0, 6.97, 37.07], [4.02, 4.75, 34.67], [2.0, 7.38, 34.32], [3.99, 6.21, 31.6], [1.97, 0.07, 31.28], [3.99, 6.62, 28.7], [1.97, 8.5, 28.73], [4.01, 0.61, 49.06], [1.99, 2.49, 48.76], [4.01, 0.28, 46.34], [1.99, 2.86, 46.04], [4.01, 1.93, 43.25], [1.99, 4.55, 42.89], [4.01, 2.33, 40.51], [1.99, 4.15, 40.14], [4.02, 0.7, 37.42], [2.0, 2.53, 37.07], [4.02, 0.31, 34.67], [2.0, 2.93, 34.32], [3.98, 2.04, 31.3], [1.97, 4.42, 31.38], [3.98, 2.2, 28.52], [1.95, 4.15, 28.15]], "relaxed_positions_A": [[2.06, 2.87, 7.37], [3.88, 2.6, 6.94], [2.0, 7.29, 7.38], [4.03, 8.81, 8.02], [1.98, 4.44, 8.12], [2.08, 6.33, 8.83], [3.95, 6.26, 9.05], [1.95, 1.78, 8.77], [0.0, 3.65, 9.96], [1.95, 8.06, 9.93], [2.09, 0.82, 10.86], [3.93, 0.91, 10.72], [1.97, 5.27, 10.87], [0.01, 7.05, 11.64], [1.96, 2.62, 11.65], [2.09, 4.45, 12.57], [3.95, 4.45, 12.57], [1.97, 0.0, 12.57], [0.01, 1.78, 13.46], [1.97, 6.22, 13.46], [2.09, 8.0, 14.35], [3.95, 8.0, 14.35], [1.97, 3.56, 14.35], [0.01, 5.33, 15.24], [1.97, 0.89, 15.24], [2.09, 2.67, 16.13], [3.95, 2.67, 16.13], [1.97, 7.11, 16.13], [0.01, 0.0, 17.02], [1.97, 4.45, 17.02], [2.09, 6.22, 17.91], [3.95, 6.22, 17.91], [1.97, 1.78, 17.91], [0.01, 3.56, 18.8], [1.97, 8.0, 18.8], [2.09, 0.89, 19.69], [3.95, 0.89, 19.69], [1.97, 5.33, 19.69], [0.01, 7.14, 20.6], [1.97, 2.69, 20.58], [2.11, 4.48, 21.43], [3.94, 4.45, 21.5], [1.97, 0.04, 21.44], [0.01, 1.72, 22.3], [1.95, 6.2, 22.36], [2.06, 7.89, 23.32], [3.95, 7.98, 23.25], [1.96, 3.57, 23.26], [0.02, 5.32, 24.43], [1.93, 0.82, 24.27], [2.09, 2.66, 24.82], [3.93, 2.5, 24.94], [1.97, 7.14, 24.97], [4.01, 8.81, 25.86], [1.9, 4.03, 26.04], [3.98, 4.98, 49.03], [1.96, 6.87, 48.73], [3.98, 4.66, 46.31], [1.97, 7.24, 46.01], [3.99, 6.31, 43.22], [1.97, 0.04, 42.86], [3.98, 6.71, 40.48], [1.96, 8.53, 40.11], [3.99, 5.08, 37.39], [1.97, 6.91, 37.04], [3.99, 4.69, 34.64], [1.97, 7.31, 34.29], [3.99, 6.19, 31.64], [1.97, 0.07, 31.26], [4.0, 6.63, 28.75], [1.98, 8.49, 28.72], [3.98, 0.54, 49.03], [1.96, 2.43, 48.73], [3.98, 0.21, 46.31], [1.97, 2.8, 46.01], [3.99, 1.86, 43.22], [1.97, 4.49, 42.86], [3.98, 2.26, 40.48], [1.96, 4.08, 40.11], [3.99, 0.64, 37.39], [1.97, 2.46, 37.04], [3.99, 0.24, 34.64], [1.97, 2.86, 34.29], [3.99, 2.04, 31.33], [1.97, 4.39, 31.36], [3.99, 2.21, 28.54], [1.96, 4.15, 28.17]], "largest_force_eV_per_A": 0.016}, "notes_on_the_results": {"warnings": ["Alone, the slab of BaTiO₃ has rearranged, moving an atom of O by 2.9 Å. Its bare levels are that slab's, and the work is measured against it.", "The method joins the film to the table's slab again only where under 0.5 J/m² of work is left, so this joined cell is the search's own, and may not be the lowest. A lower one would have a higher work, and could have another line-up and dipole.", "The comparison with measurements had each search's own bare slabs and joined cell, so it doesn't test a work that is found this way."]}, "run_times": ["structure search with the learned potential PET-MAD and D3 (87 atoms): 200 s on 16 vCPUs (AMD EPYC).", "r²SCAN+rVV10 potentials and edges of a bulk crystal in our DFT code, 2 runs (5 to 8 atoms): 7 to 18 s each on 16 vCPUs (AMD EPYC, Intel Xeon).", "HSE06 band edges of a bulk crystal in our DFT code, 2 runs (5 to 8 atoms): 14 to 15 s each on 16 vCPUs (AMD EPYC, Intel Xeon).", "r²SCAN+rVV10 relaxation of a slab in our DFT code, 5 runs (32 to 87 atoms): 41 to 306 s each on 16 vCPUs (AMD EPYC, Intel Xeon).", "r²SCAN+rVV10 single point of a slab in our DFT code, 5 runs (32 to 87 atoms): 26 to 185 s each on 16 vCPUs (AMD EPYC).", "r²SCAN+rVV10 single point of the table's slab in our DFT code (55 atoms): 30 s on 16 vCPUs (AMD EPYC).", "HSE06 band edges of BaTiO₃, at listed points and over the zone, in our DFT code (5 atoms): 11 s on 16 vCPUs (AMD EPYC).", "HSE06 band edges of SnSe, at listed points and over the zone, in our DFT code (8 atoms): 16 s on 16 vCPUs (AMD EPYC)."]}